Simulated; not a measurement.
{"material": "Cmce Bi₂TeO₆(010) on P2/c YTaO₄(001)", "family": "junctions of semiconductors and insulators", "design": {"substrate": "YTaO4", "film": "Bi2TeO6", "fit": 1}, "method": "One abrupt interface between two stoichiometric slabs in vacuum, at 0 K, with the film strained to the substrate. Indices are on the axes of each space group's standard setting. Each crystal was relaxed beforehand in r²SCAN+rVV10 in VASP. The learned potential PET-MAD ranked its faces and endings, and with D3 chose the arrangement, and but for magnetic metals and some other magnets set the film's thinning and inner displacements and each slab's far face, which DFT holds as they are. r²SCAN+rVV10 in our DFT code (PAW, 480 eV, dipole correction) relaxed up to 6 Å on each side of the interface, and the same atoms of each slab alone, for up to three pairs of endings. The values are those of the pair with the highest work of separation less the cost of its two cuts, which is the potential's less what the bare slabs gain in DFT. Band edges are those of the unstrained bulk crystals in HSE06, plus any spin–orbit shift from r²SCAN in VASP, lined up by the atoms' potentials in each slab's middle, and followed to the interface along any field there.", "check_against_measurements": {"summary": "The valence offsets were compared with published measurements on 103 pairs, whatever face was measured, and the conduction offsets on 40, many of them derived from measured gaps. They were 0.91 and 0.93 eV off (root mean square). Half of the valence offsets were within 0.38 eV, but 19 missed by over 1 eV, and the worst by 3.9 eV. Sorted afterwards, those with a face that is said to be made neutral by a partly filled plane, or with a warning of a field, did no better than predicting no change, and those with a gap of over 6 eV were about 1.2 eV off. The work and the dipole are unchecked. About a fifth of the library was added after this comparison: most of its magnets, ordered alloys and semimetals, every crystal of over 24 atoms, and those with Pr, Nd or a noble gas.", "properties": {"valence offset": {"bar": "missed, with a mean error in a change of 0.92 eV, against a bar of 0.35 and 1.76 for predicting no change", "least_change_taken_as_resolved": "0.95 eV"}, "conduction offset": {"bar": "missed, with a mean error in a change of 0.70 eV, against a bar of 0.35 and 1.42 for predicting no change", "least_change_taken_as_resolved": "0.95 eV"}}}, "known_limit": "Our DFT code often warns that a k-mesh, which is shifted off Γ, lacks the crystal's symmetry. For 107 bulk crystals with that warning, the HSE06 gaps were within 0.1 eV of VASP's. Its effect on the slabs is untested.", "warnings": ["Nothing tests how far the two crystals would react in time, or whether this interface could be grown. Other faces, endings or oxygen contents can give very different values."], "caution": "Some of these results are doubtful; see the notes after them.", "substrate": {"formula": "YTaO4", "space_group": "P2/c", "lattice_lengths_A": [5.108, 5.432, 5.293], "face": "(001)", "cells_in_the_ending": 1, "outer_planes_before_relaxing": "O, O at 0.5 Å, YTa at 1.3 Å, O at 2.1 Å (the cut goes through a plane of O₂, and leaves it partly filled, with O)", "on_the_relaxed_bare_face": "each element's outermost atom lies at a depth of 0.0 Å for O, 1.1 Å for Ta and 1.1 Å for Y", "hse06_gap_eV": 5.63, "r2scan_rvv10_gap_without_spin_orbit_coupling_eV": 4.56, "spin_orbit_coupling_included": true, "bare_ionisation_energy_eV": 8.63, "bare_electron_affinity_eV": 3.0}, "film": {"formula": "Bi2TeO6", "space_group": "Cmce", "lattice_lengths_A": [5.362, 16.491, 5.373], "face": "(010)", "cells_in_the_ending": 1, "outer_planes_before_relaxing": "O₂, Bi₂ at 1.3 Å, O₂ at 2.3 Å (the cut goes through a plane of O₄, and leaves it partly filled, with O₂)", "on_the_relaxed_bare_face": "each element's outermost atom lies at a depth of 0.0 Å for O, 1.0 Å for Bi and 4.1 Å for Te", "note": "The lattice lengths are the unstrained crystal's, and the bare levels the strained film's.", "hse06_gap_eV": 2.97, "r2scan_rvv10_gap_without_spin_orbit_coupling_eV": 2.15, "spin_orbit_coupling_included": true, "bare_ionisation_energy_eV": 7.96, "bare_electron_affinity_eV": 5.0}, "fit": "1 cell of Bi₂TeO₆(010) on 1 of YTaO₄(001), with [100] along [100], in 27.7 Å² and 96 atoms; the film is strained by +1.1% and −4.7% in the plane and +2.1% along its normal", "values": {"valence_offset_eV": 0.36, "conduction_offset_eV": -2.31, "work_of_separation_J_per_m2": 2.19, "shortest_distance_across_A": 2.1, "interface_dipole_eV": -0.32, "alignment": "straddling (type I), with the lower conduction edge in Bi₂TeO₆ and the higher valence edge in Bi₂TeO₆"}, "standard_errors": {}, "definitions": {"valence_offset_eV": "The film's valence edge less the substrate's.", "conduction_offset_eV": "The film's conduction edge less the substrate's.", "work_of_separation_J_per_m2": "The energy to part the interface into two relaxed slabs, with the film still strained.", "shortest_distance_across_A": "The shortest distance between an atom of the substrate and one of the film.", "interface_dipole_eV": "How far joining raises the film's levels against the substrate's, from where a common vacuum level puts them."}, "search": ["the learned potential PET-MAD, with D3's dispersion, relaxed 32 placings, and has a work of separation of 2.12 J/m² for this one", "YTaO₄ ends, before relaxing and in one cell of its face, in O, O at 0.5 Å, YTa at 1.3 Å, O at 2.1 Å (the cut goes through a plane of O₂, and leaves it partly filled, with O)", "Bi₂TeO₆ ends, before relaxing and in one cell of its face, in O₂, Bi₂ at 1.3 Å, O₂ at 2.3 Å (the cut goes through a plane of O₄, and leaves it partly filled, with O₂)"], "other_endings": [], "bonding": "shortest distance across 2.10 Å (O–Ta, the film's atom first); contacts within 1.17 times their covalent radii and 0.7 Å of both atoms' shortest: O–Ta 3.6 per nm² at 2.10 Å, Bi–O 10.8 per nm² at 2.15–2.37 Å, O–Y 7.2 per nm² at 2.18–2.34 Å", "structure": {"cell_A": [[5.108, 0.0, 0.0], [0.0, 5.432, 0.0], [0.0, 0.0, 57.6]], "symbols": "O O Y Ta O O O O Y Ta O O O O Y Ta O O O O Y Ta O O O O Y Ta O O O O Y Ta O O O O Y Ta O O O O Bi Bi O O O O Te Te O O O O Bi Bi O O O O Bi Bi O O O O Te Te O O O O Bi Bi O O O O Bi Bi O O O O Te Te O O O O Bi Bi O O", "substrate_atoms": 42, "positions_from_the_learned_potential_A": [[0.2, 2.72, 6.98], [3.31, 0.32, 7.15], [1.83, 4.14, 8.07], [4.41, 1.51, 8.03], [0.62, 0.37, 8.78], [3.09, 2.47, 9.12], [0.45, 2.99, 9.59], [3.04, 5.03, 9.84], [1.64, 1.29, 10.67], [4.21, 3.82, 10.68], [0.25, 5.04, 11.49], [2.87, 3.03, 11.89], [0.13, 2.42, 12.1], [2.73, 0.44, 12.52], [1.35, 4.16, 13.31], [3.91, 1.66, 13.31], [5.09, 0.44, 14.11], [2.58, 2.38, 14.59], [4.94, 3.05, 14.67], [2.42, 4.99, 15.15], [1.05, 1.27, 15.94], [3.61, 3.77, 15.94], [4.79, 4.99, 16.74], [2.28, 3.05, 17.22], [4.64, 2.38, 17.3], [2.12, 0.44, 17.78], [0.75, 4.16, 18.57], [3.31, 1.66, 18.57], [4.49, 0.44, 19.36], [1.97, 2.36, 19.85], [4.32, 3.05, 19.92], [1.78, 4.93, 20.43], [0.47, 1.28, 21.22], [3.0, 3.75, 21.21], [4.14, 5.03, 21.9], [1.73, 3.05, 22.57], [4.09, 2.39, 22.56], [1.56, 0.49, 23.04], [0.1, 4.22, 23.67], [2.75, 1.67, 23.97], [3.97, 0.41, 24.63], [1.69, 1.21, 25.56], [0.95, 0.42, 50.62], [3.51, 1.36, 50.62], [0.07, 1.96, 49.59], [2.63, 5.24, 49.6], [4.83, 0.13, 48.28], [2.28, 1.64, 48.28], [1.43, 3.91, 47.0], [3.98, 3.3, 46.99], [4.96, 4.97, 46.48], [2.41, 2.24, 46.48], [3.38, 0.59, 45.99], [0.83, 1.19, 45.99], [5.04, 4.53, 44.65], [2.48, 2.69, 44.65], [4.97, 2.32, 43.56], [2.41, 4.89, 43.57], [3.69, 3.61, 42.29], [1.15, 3.61, 42.29], [3.7, 0.88, 42.23], [1.15, 0.89, 42.23], [2.42, 2.18, 40.96], [4.98, 5.03, 40.96], [2.36, 5.4, 39.89], [4.91, 1.8, 39.89], [3.94, 3.85, 38.52], [1.39, 3.35, 38.52], [2.42, 4.96, 38.06], [4.97, 2.25, 38.06], [0.89, 0.64, 37.6], [3.44, 1.14, 37.61], [2.48, 4.53, 36.23], [5.03, 2.69, 36.24], [2.41, 2.32, 35.15], [4.97, 4.89, 35.15], [1.13, 3.61, 33.87], [3.7, 3.61, 33.87], [1.14, 0.88, 33.82], [3.7, 0.89, 33.82], [4.98, 2.18, 32.54], [2.42, 5.03, 32.54], [4.92, 5.4, 31.47], [2.35, 1.8, 31.48], [1.45, 3.91, 30.12], [4.02, 3.28, 30.01], [4.98, 4.97, 29.63], [2.42, 2.25, 29.65], [3.38, 0.59, 29.17], [0.82, 1.23, 29.22], [0.03, 4.53, 27.81], [2.38, 2.72, 27.81], [0.3, 2.32, 26.79], [2.8, 4.77, 26.41], [3.67, 3.16, 25.1], [1.13, 3.82, 25.54]], "relaxed_positions_A": [[0.2, 2.72, 6.98], [3.31, 0.32, 7.15], [1.83, 4.14, 8.07], [4.41, 1.51, 8.03], [0.62, 0.37, 8.78], [3.09, 2.47, 9.12], [0.45, 2.99, 9.59], [3.04, 5.03, 9.84], [1.64, 1.29, 10.67], [4.21, 3.82, 10.68], [0.25, 5.04, 11.49], [2.87, 3.03, 11.89], [0.13, 2.42, 12.1], [2.73, 0.44, 12.52], [1.35, 4.16, 13.31], [3.91, 1.66, 13.31], [5.09, 0.44, 14.11], [2.58, 2.38, 14.59], [4.94, 3.05, 14.67], [2.42, 4.99, 15.15], [1.05, 1.27, 15.94], [3.61, 3.77, 15.94], [4.79, 4.99, 16.74], [2.28, 3.05, 17.22], [4.64, 2.38, 17.3], [2.12, 0.44, 17.78], [0.75, 4.16, 18.57], [3.31, 1.66, 18.57], [4.49, 0.44, 19.36], [1.97, 2.36, 19.87], [4.33, 3.05, 19.93], [1.78, 4.93, 20.44], [0.46, 1.28, 21.21], [2.99, 3.74, 21.21], [4.14, 5.03, 21.9], [1.72, 3.04, 22.59], [4.09, 2.39, 22.57], [1.56, 0.48, 23.04], [0.09, 4.21, 23.67], [2.74, 1.67, 23.96], [3.96, 0.42, 24.64], [1.67, 1.24, 25.55], [0.94, 0.44, 50.61], [3.5, 1.37, 50.61], [0.06, 1.98, 49.58], [2.62, 5.26, 49.59], [4.82, 0.15, 48.27], [2.27, 1.66, 48.27], [1.41, 3.93, 46.98], [3.97, 3.31, 46.98], [4.95, 4.99, 46.47], [2.39, 2.25, 46.47], [3.37, 0.6, 45.98], [0.81, 1.21, 45.98], [5.02, 4.54, 44.63], [2.46, 2.7, 44.64], [4.95, 2.34, 43.55], [2.4, 4.91, 43.56], [3.67, 3.63, 42.28], [1.13, 3.62, 42.28], [3.68, 0.9, 42.22], [1.13, 0.9, 42.22], [2.41, 2.19, 40.95], [4.96, 5.05, 40.95], [2.35, 5.42, 39.88], [4.89, 1.82, 39.88], [3.92, 3.87, 38.51], [1.38, 3.37, 38.51], [2.4, 4.98, 38.05], [4.96, 2.26, 38.05], [0.88, 0.66, 37.59], [3.43, 1.16, 37.6], [2.47, 4.54, 36.22], [5.02, 2.7, 36.23], [2.4, 2.34, 35.14], [4.95, 4.91, 35.14], [1.12, 3.63, 33.86], [3.68, 3.62, 33.86], [1.13, 0.9, 33.8], [3.69, 0.9, 33.81], [4.96, 2.19, 32.53], [2.41, 5.05, 32.53], [4.9, 5.42, 31.46], [2.34, 1.82, 31.47], [1.41, 3.92, 30.12], [3.97, 3.32, 30.02], [4.96, 4.99, 29.63], [2.4, 2.27, 29.65], [3.37, 0.61, 29.18], [0.8, 1.25, 29.23], [0.0, 4.56, 27.82], [2.37, 2.75, 27.82], [0.3, 2.33, 26.78], [2.81, 4.78, 26.4], [3.68, 3.16, 25.11], [1.13, 3.84, 25.54]], "largest_force_eV_per_A": 0.03}, "notes_on_the_results": {"warnings": ["YTaO₄'s bare levels, and so the dipole, are those of its partly filled plane, and may be far from a real surface's. So may the line-up, where the crystals hardly bond.", "In the slab of Bi₂TeO₆, the elements' potentials have shifted from the bulk's by amounts that differ by 0.25 eV, and their mean places its edges.", "Bi₂TeO₆'s bare levels, and so the dipole, are those of its partly filled plane, and may be far from a real surface's. So may the line-up, where the crystals hardly bond.", "The joined cell has rearranged, moving an atom of O in YTaO₄ by 1.3 Å, and another search could end elsewhere.", "In the joined cell, through much of the slab of Bi₂TeO₆, some distances between neighbours have changed by about 0.7 Å beyond any strain, so it may no longer have the structure that is named."]}, "run_times": ["structure search with the learned potential PET-MAD and D3 (96 atoms): 272 s on 16 vCPUs (AMD EPYC).", "r²SCAN+rVV10 potentials and edges of a bulk crystal in our DFT code, 2 runs (12 to 18 atoms): 4 to 8 s each on 16 vCPUs (AMD EPYC).", "HSE06 band edges of a bulk crystal in our DFT code, 2 runs (12 to 18 atoms): 12 to 26 s each on 16 vCPUs (AMD EPYC, Intel Xeon).", "r²SCAN+rVV10 relaxation of a slab in our DFT code, 3 runs (42 to 96 atoms): 97 to 394 s each on 16 vCPUs (AMD EPYC, Intel Xeon).", "r²SCAN+rVV10 single point of a slab in our DFT code, 3 runs (42 to 96 atoms): 28 to 86 s each on 16 vCPUs (AMD EPYC, Intel Xeon)."]}